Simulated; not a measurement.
{"material": "P4/mmm TiAlN₂(001) [rock salt (100)] on C2/m BiS₂(10-1)", "family": "metals on semiconductors and insulators", "design": {"substrate": "BiS2", "film": "TiAlN2", "fit": 1}, "method": "One abrupt interface between two stoichiometric slabs in vacuum, at 0 K, with the film strained to the substrate. Indices are on the axes of each space group's standard setting. Each crystal was relaxed beforehand in r²SCAN+rVV10 in VASP. The learned potential PET-MAD ranked its faces and endings, and with D3 chose the arrangement, and but for magnetic metals and some other magnets set the film's thinning and inner displacements and each slab's far face, which DFT holds as they are. r²SCAN+rVV10 in our DFT code (PAW, 480 eV, dipole correction) relaxed up to 6 Å on each side of the interface, and the same atoms of each slab alone, for up to three pairs of endings. The values are those of the pair with the highest work of separation less the cost of its two cuts, which is the potential's less what the bare slabs gain in DFT. Band edges are those of the unstrained bulk crystals in HSE06, plus any spin–orbit shift, lined up by the atoms' potentials in each slab's middle, and followed to the interface along any field there. The spin–orbit shifts of BiS₂ are HSE06's own, on that build. They're how far the whole zone's edges move, against the mean potential, when the coupling is turned on.", "check_against_measurements": {"summary": "The barriers were compared with published measurements on 249 pairs, whatever face was measured and with a pair's two barriers related by its measured gap, and were 0.45 eV off for electrons and 0.53 for holes (root mean square), with the largest misses on wide gaps. Their differences between two substrates under one metal beat predicting none, though for electrons only narrowly without the gaps of over 5 eV, but those between two metals on one substrate didn't: they were 0.44 eV off against 0.38, though 70% of those measured at 0.2 eV or more had the right sign. The works were compared with those of 62 pairs, mostly from liquid drops on ceramics or glass and then raised by 28% (the median by which the solid metals' calculated surface energies exceed their liquids' measured surface tensions), and were 0.76 J/m² too high on average, most of all on nitrides, SiC and diamond, and their differences were worse than predicting none (1.04 against 0.54 J/m²). The dipole is unchecked. Where two metals' barriers were calculated to differ by 0.65 eV or more, the measured difference was typically a third of that, so a ranking of metals is the calculation's, and may not hold in real contacts. The 25 electron barriers that were calculated at 0.6 eV or less, with 1.5 eV or more for holes, were 0.5 eV too low on average. About a fifth of the library was added after this comparison: most of its magnets, ordered alloys and semimetals, every crystal of over 24 atoms, and those with Pr, Nd or a noble gas. Eleven electron barriers with those metals, seven of them Cr's, were then 0.77 eV off, or 0.43 without Cr on BN, which was 2.2 eV too low. Three more were stopped unfinished.", "properties": {"electron barrier": {"bar": "missed, with an error in a change of substrate of 0.63 eV, against a bar of 0.40 and 1.31 for predicting no change", "least_change_taken_as_resolved": "0.65 eV"}, "hole barrier": {"bar": "missed, with an error in a change of substrate of 0.80 eV, against a bar of 0.40 and 1.71 for predicting no change", "least_change_taken_as_resolved": "0.8 eV"}}, "failed": {"a barrier's change between two metals on one substrate": "an error of 0.44 eV, against a bar of 0.40 and 0.38 for predicting no change", "work of separation": "an error in a change of 1.04 J/m², against a bar of 0.45 and 0.54 for predicting no change"}}, "known_limit": "Against measurements of liquid metals on crystals with a gap, this method's works of separation did worse than predicting no change. They are those of ideal, clean faces, and can be many times the measured ones, above all on diamond, SiC and nitrides. Our DFT code often warns that a k-mesh, which is shifted off Γ, lacks the crystal's symmetry. For 107 bulk crystals with that warning, the HSE06 gaps were within 0.1 eV of VASP's. Its effect on the slabs is untested.", "warnings": ["Under this face, TiAlN₂'s ordered cell has planes with unlike shares of Al and Ti, where a random alloy's are alike. So its bare levels and the values belong to this ordering and ending, and needn't be the alloy's.", "TiAlN₂ is a small ordered cell, which stands for a crystal whose mixed atoms are usually disordered.", "Nothing tests how far the two crystals would react in time, or whether this interface could be grown. Other faces, endings or oxygen contents can give very different values."], "caution": "Some of these results are doubtful; see the notes after them.", "substrate": {"formula": "BiS2", "space_group": "C2/m", "lattice_lengths_A": [15.838, 4.023, 11.448], "face": "(10-1)", "cells_in_the_ending": 1, "outer_planes_before_relaxing": "Bi, S at 0.4 Å, S at 0.9 Å, BiS at 1.4 Å", "on_the_relaxed_bare_face": "each element's outermost atom lies at a depth of 0.0 Å for S and 0.3 Å for Bi", "hse06_gap_eV": 1.23, "r2scan_rvv10_gap_without_spin_orbit_coupling_eV": 1.36, "spin_orbit_coupling_included": true, "bare_ionisation_energy_eV": 6.17, "bare_electron_affinity_eV": 4.94}, "film": {"formula": "TiAlN2", "space_group": "P4/mmm", "lattice_lengths_A": [2.923, 2.923, 4.207], "face": "(001)", "cells_in_the_ending": 1, "outer_planes_before_relaxing": "TiN, AlN at 2.1 Å", "on_the_relaxed_bare_face": "each element's outermost atom lies at a depth of 0.0 Å for N, 0.1 Å for Ti and 2.1 Å for Al", "note": "The lattice lengths are the unstrained crystal's, and the bare levels the strained film's.", "bare_work_function_eV": 1.65}, "fit": "6 cells of TiAlN₂(001) on 1 of BiS₂(10-1), with [110] along [010], in 51.2 Å² and 120 atoms; the film is strained by +2.5% and −2.7% in the plane and +0.5% along its normal", "values": {"electron_barrier_eV": 0.55, "hole_barrier_eV": 0.67, "work_of_separation_J_per_m2": 1.78, "shortest_distance_across_A": 2.25, "interface_dipole_eV": -3.85}, "standard_errors": {"work_of_separation_J_per_m2": 0.01, "electron_barrier_eV": 0.19, "hole_barrier_eV": 0.19, "interface_dipole_eV": 0.27, "shortest_distance_across_A": 0.02}, "definitions": {"electron_barrier_eV": "The substrate's conduction edge less the Fermi level.", "hole_barrier_eV": "The Fermi level less the substrate's valence edge.", "work_of_separation_J_per_m2": "The energy to part the interface into two relaxed slabs, with the film still strained.", "shortest_distance_across_A": "The shortest distance between an atom of the substrate and one of the film.", "interface_dipole_eV": "How far joining raises the film's levels against the substrate's, from where a common vacuum level puts them.", "standard_errors": "Rough allowances for tied endings, a field in a slab, charge in r²SCAN's bands or a semimetal's gap on the k-mesh. They aren't statistical, and leave out the method's own error."}, "search": ["the learned potential PET-MAD, with D3's dispersion, relaxed 32 placings of 2 pairs of endings, and has a work of separation of 1.70 J/m² for this one", "BiS₂ ends, before relaxing and in one cell of its face, in Bi, S at 0.4 Å, S at 0.9 Å, BiS at 1.4 Å", "TiAlN₂ ends, before relaxing and in one cell of its face, in TiN, AlN at 2.1 Å", "TiAlN₂'s indices are on its ordered cell's axes, and its (001) is the (100) face of its parent rock salt"], "other_endings": ["in the same DFT with TiAlN₂ ending in AlN, TiN at 2.1 Å, which ranks 0.02 J/m² behind: electron barrier 0.94 eV, hole barrier 0.28 eV, dipole −3.31 eV and work of separation 1.76 J/m², with a bare work function of 2.57 eV for TiAlN₂ and Al–S nearest across (its joined cell's furthest atom, of S, moved 2.16 Å; less sure, for charge in r²SCAN's own bands, a rearranged joined cell, a rearranged bare slab and the start of a reaction or of mixing)", "another pair of endings ties with the first, in this ranking or in the potential's alone, so its values could have come first"], "bonding": "shortest distance across 2.25 Å (Ti–S, the film's atom first); contacts within 1.17 times their covalent radii and 0.7 Å of both atoms' shortest: Ti–S 3.9 per nm² at 2.25–2.26 Å, Ti–Bi 3.9 per nm² at 3.02 Å", "structure": {"cell_A": [[4.023, 0.0, 0.0], [0.0, 12.718, 0.0], [0.0, 0.0, 48.0]], "symbols": "Bi S S Bi S S S S Bi S S Bi Bi S S Bi S S S S Bi S S Bi Bi S S Bi S S S S Bi S S Bi Bi S S Bi S S S S Bi S S Bi Al N Ti N Al N Ti N Al N Ti N Al N Ti N Al N Ti N Al N Ti N Al N Ti N Al N Ti N Al N Ti N Al N Ti N Al N Ti N Al N Ti N Al N Ti N Al N Ti N Al N Ti N Al N Ti N Al N Ti N Al N Ti N", "substrate_atoms": 48, "positions_from_the_learned_potential_A": [[0.01, 1.28, 6.98], [4.0, 5.04, 6.8], [4.01, 11.67, 7.55], [1.98, 6.07, 8.18], [4.02, 8.27, 8.16], [2.02, 1.57, 8.78], [2.01, 3.39, 9.69], [0.0, 9.08, 10.07], [2.01, 11.15, 10.14], [0.0, 5.84, 10.73], [0.0, 0.15, 11.21], [4.02, 3.4, 11.73], [2.01, 7.02, 12.3], [2.01, 10.31, 12.69], [2.01, 4.58, 13.24], [0.0, 11.96, 13.66], [2.01, 1.34, 13.79], [-0.0, 7.09, 14.32], [-0.0, 8.92, 15.25], [2.01, 1.96, 15.78], [4.02, 4.05, 15.91], [2.01, 11.44, 16.33], [2.01, 5.71, 16.88], [2.01, 9.0, 17.27], [-0.0, 12.55, 17.97], [0.0, 3.12, 18.36], [0.0, 10.11, 18.91], [2.01, 4.78, 19.33], [0.0, 6.88, 19.46], [2.01, 12.63, 19.98], [2.01, 1.74, 20.91], [4.02, 7.49, 21.44], [2.01, 9.59, 21.57], [4.02, 4.25, 21.99], [4.02, 11.25, 22.54], [-0.0, 1.81, 22.93], [2.01, 5.24, 23.69], [2.01, 8.61, 23.97], [2.01, 2.79, 24.57], [0.0, 10.25, 24.97], [2.01, 12.23, 25.67], [4.02, 5.25, 25.68], [0.0, 7.14, 26.44], [2.02, 0.19, 27.66], [0.0, 2.16, 27.69], [0.0, 10.23, 28.2], [2.02, 4.09, 28.2], [2.02, 8.41, 27.8], [2.02, 10.03, 41.11], [0.0, 10.03, 41.2], [0.01, 10.03, 39.04], [2.02, 10.03, 39.03], [2.02, 10.03, 36.95], [0.01, 10.03, 36.95], [0.01, 10.03, 34.86], [2.02, 10.03, 34.89], [2.02, 10.04, 32.75], [0.0, 10.03, 32.8], [0.0, 10.0, 30.54], [2.02, 10.02, 30.81], [2.02, 1.55, 41.11], [0.0, 1.55, 41.2], [0.01, 1.55, 39.04], [2.02, 1.55, 39.03], [2.02, 1.55, 36.95], [0.01, 1.55, 36.95], [0.01, 1.54, 34.86], [2.02, 1.55, 34.89], [2.02, 1.58, 32.74], [0.0, 1.54, 32.8], [0.0, 1.53, 30.66], [2.02, 1.55, 30.75], [0.01, 12.15, 41.11], [2.01, 12.15, 41.2], [2.02, 12.14, 39.04], [0.01, 12.15, 39.03], [0.01, 12.15, 36.95], [2.02, 12.15, 36.95], [2.02, 12.15, 34.85], [0.01, 12.15, 34.88], [0.01, 12.14, 32.73], [2.02, 12.16, 32.76], [2.02, 12.13, 30.64], [0.0, 12.16, 30.75], [2.02, 5.79, 41.11], [0.0, 5.79, 41.2], [0.01, 5.79, 39.04], [2.02, 5.79, 39.03], [2.02, 5.79, 36.95], [0.01, 5.79, 36.95], [0.01, 5.78, 34.86], [2.02, 5.78, 34.88], [2.02, 5.73, 32.78], [0.0, 5.79, 32.8], [0.0, 5.77, 30.76], [2.02, 5.79, 30.81], [0.01, 3.67, 41.11], [2.01, 3.67, 41.2], [2.02, 3.67, 39.04], [0.01, 3.67, 39.03], [0.01, 3.67, 36.95], [2.02, 3.67, 36.95], [2.02, 3.66, 34.86], [0.01, 3.66, 34.89], [0.01, 3.64, 32.76], [2.02, 3.66, 32.82], [2.02, 3.67, 30.45], [0.01, 3.68, 30.83], [0.01, 7.91, 41.11], [2.01, 7.91, 41.2], [2.02, 7.91, 39.04], [0.01, 7.91, 39.03], [0.01, 7.91, 36.95], [2.02, 7.91, 36.95], [2.02, 7.91, 34.86], [0.01, 7.91, 34.88], [0.01, 7.94, 32.78], [2.02, 7.91, 32.81], [2.01, 7.87, 30.75], [0.0, 7.88, 30.78]], "relaxed_positions_A": [[0.01, 1.28, 6.98], [4.0, 5.04, 6.8], [4.01, 11.67, 7.55], [1.98, 6.07, 8.18], [4.02, 8.27, 8.16], [2.02, 1.57, 8.78], [2.01, 3.39, 9.69], [0.0, 9.08, 10.07], [2.01, 11.15, 10.14], [0.0, 5.84, 10.73], [0.0, 0.15, 11.21], [4.02, 3.4, 11.73], [2.01, 7.02, 12.3], [2.01, 10.31, 12.69], [2.01, 4.58, 13.24], [0.0, 11.96, 13.66], [2.01, 1.34, 13.79], [0.0, 7.09, 14.32], [0.0, 8.92, 15.25], [2.01, 1.96, 15.78], [4.02, 4.05, 15.91], [2.01, 11.44, 16.33], [2.01, 5.71, 16.88], [2.01, 9.0, 17.27], [0.0, 12.55, 17.97], [0.0, 3.12, 18.36], [0.0, 10.11, 18.91], [2.01, 4.78, 19.33], [0.0, 6.88, 19.46], [2.01, 12.63, 19.98], [2.01, 1.74, 20.91], [4.02, 7.49, 21.44], [2.01, 9.59, 21.57], [4.02, 4.25, 21.99], [4.02, 11.25, 22.54], [0.0, 1.81, 22.93], [2.01, 5.25, 23.68], [2.01, 8.62, 23.98], [2.01, 2.82, 24.58], [0.0, 10.25, 24.97], [2.01, 12.3, 25.64], [4.02, 5.26, 25.68], [0.0, 7.18, 26.39], [2.01, 0.26, 27.62], [0.0, 2.25, 27.68], [0.0, 10.35, 28.21], [2.01, 4.21, 28.18], [2.01, 8.46, 27.77], [2.02, 10.02, 41.2], [-0.0, 10.02, 41.28], [0.0, 10.02, 39.12], [2.01, 10.02, 39.12], [2.02, 10.02, 37.03], [0.0, 10.02, 37.03], [0.0, 10.03, 34.92], [2.01, 10.03, 34.95], [2.01, 10.02, 32.77], [0.0, 10.02, 32.86], [0.0, 9.99, 30.44], [2.01, 10.03, 30.84], [2.02, 1.54, 41.2], [-0.0, 1.54, 41.28], [0.0, 1.54, 39.12], [2.01, 1.54, 39.12], [2.02, 1.54, 37.03], [0.0, 1.54, 37.03], [0.0, 1.55, 34.92], [2.01, 1.54, 34.95], [2.01, 1.59, 32.76], [0.0, 1.55, 32.84], [0.0, 1.53, 30.61], [2.01, 1.53, 30.78], [0.0, 12.14, 41.2], [2.01, 12.14, 41.28], [2.01, 12.14, 39.12], [0.0, 12.14, 39.12], [0.0, 12.14, 37.03], [2.02, 12.14, 37.03], [2.01, 12.15, 34.91], [0.0, 12.15, 34.94], [0.0, 12.13, 32.78], [2.01, 12.15, 32.8], [2.01, 12.11, 30.7], [0.0, 12.15, 30.79], [2.02, 5.78, 41.2], [-0.0, 5.78, 41.28], [0.0, 5.78, 39.12], [2.01, 5.78, 39.12], [2.02, 5.78, 37.03], [0.0, 5.78, 37.03], [0.0, 5.78, 34.92], [2.02, 5.78, 34.95], [2.02, 5.72, 32.82], [0.0, 5.79, 32.84], [0.0, 5.75, 30.78], [2.02, 5.78, 30.86], [0.0, 3.66, 41.2], [2.01, 3.66, 41.28], [2.01, 3.66, 39.12], [0.0, 3.66, 39.12], [0.0, 3.66, 37.03], [2.02, 3.66, 37.03], [2.01, 3.66, 34.93], [0.0, 3.66, 34.96], [0.0, 3.62, 32.77], [2.01, 3.65, 32.87], [2.01, 3.66, 30.37], [0.0, 3.67, 30.84], [0.0, 7.9, 41.2], [2.01, 7.9, 41.28], [2.01, 7.9, 39.12], [0.0, 7.9, 39.12], [0.0, 7.9, 37.03], [2.02, 7.9, 37.03], [2.01, 7.91, 34.92], [0.0, 7.9, 34.95], [0.0, 7.95, 32.8], [2.01, 7.91, 32.85], [2.01, 7.87, 30.73], [0.0, 7.87, 30.8]], "largest_force_eV_per_A": 0.014}, "notes_on_the_results": {"warnings": ["The joined cell has rearranged, moving an atom of S in BiS₂ by 2.2 Å, and another search could end elsewhere.", "Alone, the slab of BiS₂ has rearranged, moving an atom of S by 2.4 Å. Its bare levels are that slab's, and the work is measured against it.", "The comparison with measurements had no search of the whole zone, and took every spin–orbit shift from r²SCAN, so it doesn't test how the edges of BiS₂ are found here."]}, "run_times": ["structure search with the learned potential PET-MAD and D3 (120 atoms): 206 s on 16 vCPUs (AMD EPYC).", "r²SCAN+rVV10 potentials and edges of a bulk crystal in our DFT code (12 atoms): 11 s on 16 vCPUs (Intel Xeon).", "HSE06 band edges of a bulk crystal in our DFT code (12 atoms): 14 s on 16 vCPUs (AMD EPYC).", "r²SCAN+rVV10 relaxation of a slab in our DFT code, 5 runs (48 to 120 atoms): 33 to 956 s each on 16 vCPUs (AMD EPYC, Intel Xeon).", "r²SCAN+rVV10 single point of a slab in our DFT code, 5 runs (48 to 120 atoms): 25 to 657 s each on 16 vCPUs (AMD EPYC, Intel Xeon).", "HSE06 band edges of BiS₂, at listed points and over the zone, in our DFT code (12 atoms): 21 s on 16 vCPUs (AMD EPYC).", "HSE06 band edges of BiS₂ over the zone, without and with spin–orbit coupling, each started from r²SCAN, in our DFT code (12 atoms): 259 s on 16 vCPUs (Intel Xeon)."]}